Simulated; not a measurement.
{"formula": "Bi2MgO4", "space_group": "P4_2/mbc", "property": "band gap", "method": {"name": "HSE06, without phonons or spin–orbit coupling, but for the values that name the coupling", "program": "dft", "known_error": "In our tests on 150 semiconductors to which it gave 1 to 4 eV, HSE06 missed the measured gap by 0.3 eV on average, and was up to about 1 eV too narrow in ionic ones."}, "notes": ["The change that spin–orbit coupling makes to the gap is from HSE06 made self-consistent with it.", "In our tests on 16 gaps under 4 eV, HSE06 with the coupling was 0.2 eV narrower than measured on average, and it can be 1 eV narrower in an ionic crystal."], "caution": "The crystal's structure or ground state is in some doubt; see the notes after the results.", "values": {"band_gap_eV": 3.4, "gap_type": "direct", "valence_top_at": "Γ", "conduction_bottom_at": "Γ", "least_direct_gap_eV": 3.4, "band_gap_with_spin_orbit_eV": 3.26, "least_direct_gap_with_spin_orbit_eV": 3.26}, "structure": {"cell": {"a": 8.553, "c": 6.183}, "sites": [["Bi", "8h", 0.1612, 0.1697, 0], ["Mg", "4d", 0, 0.5, 0.25], ["O", "8g", 0.173, 0.673, 0.25], ["O", "8h", 0.1392, 0.4085, 0]], "relaxed_in": "r²SCAN", "starting_structure": "a guess, made by putting other elements into another crystal's structure, and relaxing or resizing it with learned potentials"}, "ground_state": {"method": "r²SCAN", "program": "dft", "energy_above_hull_meV_per_atom": 10, "band_gap_eV": 2.79, "band_gap_with_spin_orbit_eV": 2.66, "magnetic_order": "none"}, "notes_on_the_results": {"notes": ["The remaining notes are on the crystal's structure and ground state.", "Learned potentials relaxed some other structures of this formula and put them higher, and DFT didn't calculate them, so one may still be lower."]}, "run_times": {"this_property": ["HSE06 single point with band energies (28 atoms, 36 k-points, bands at 3 k-points): 63 s on 16 vCPUs (AMD EPYC).", "HSE06 single point (28 atoms, 8 k-points): 18 s on 16 vCPUs (AMD EPYC).", "HSE06+SOC single point (28 atoms, 8 k-points): 1.9 min on 16 vCPUs (AMD EPYC).", "Together these used 52 vCPU-minutes."]}}